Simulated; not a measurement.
{"series": "Thermal ALD on NiAl(100) with Al(C2H5)3", "what_changes": "the metal's precursor", "about": "These values are gathered from the members' own records, and the series may have further members that aren't given here. A pair of members is compared in the methods that have both. The methods disagree on it if two put it in opposite orders, each by more than any stated margin, and it's otherwise too close to tell if one is within that margin. Signs are counted likewise. A percentage is null where the mean size is within the margin. Agreement between methods doesn't show that they're right.", "quantities": [{"quantity": "the lowest temperature at which the film grows, limited or not, in K", "methods_and_checks": ["Our own mean-field simulations of thermal ALD on one face of the film, every 25 °C from 50 to 650 °C, with rate constants from plane-wave DFT: rev-vdW-DF2's structures and vibrations, and each functional's single points. Doses are 10 Pa of the precursor for 2 s and 100 Pa of each co-reactant for 10 s. optB88-vdW is close kin to rev-vdW-DF2, and RPBE has no dispersion, which can give a molecule a false barrier to landing. The model has only the film's own surface and buries free carbon only where a quantity says so, so it can miss the decomposition that ends a real window. It assumes that by-products never return, so that an uphill cycle can run, that a dose of Si or B limits itself, and that just one layer of a compound film can react in a cycle, and mixes freely. It also assumes that H and a co-reactant's own species don't crowd the precursor's, though in DFT's layers they do. Many windows rest on that, so a note gives rev-vdW-DF2's value with shared crowding where it differs. Each cycle has its own list of steps, whose choice can change a carbon-bearing precursor's growth hundreds of times, and decide whether there is any. A full layer can jam, since a step's products need their whole size in it, which can give a false lack of growth. Growth can be very sensitive to those sizes: making one residue 7% smaller cut one cycle's a hundredfold, and giving fragments that differ only in H their own sizes, in place of one, moved some onsets by over 200 K, in several functionals alike. Growth counts as the film's where it's near its composition, the precursor doesn't go on depositing with its residues, and no one foreign solid stays favoured, with over one atom a nm² of its foreign elements on the face, through all the doses (in unlimited growth, the precursor's) of the last cycle, or of most of the last ones where they swing. One usually is after some dose, so a real film may be impure. Growth doesn't count as self-limited where a longer dose of the precursor, or of a co-reactant with Al or Zn, was found to raise the deposit steeply, to several layers. All four functionals put every checked deposition from a halide, a carbonyl or RuO4 too far uphill, by about half of its enthalpy's mean size, so a lack of growth, or etching, may be false even where they agree. This model missed our pass mark against published processes (70% of each outcome right, and temperatures within 50 K, better than guessing their median and 75% in order). So did an earlier version, whose cases guided its changes. It ran at its own doses, on flat faces, and is fitted to no case, but wasn't built blind to any. Growth counted, self-limited or not, at any temperature that the paper tried, unless one foreign solid stayed favoured. The figures are rev-vdW-DF2's. Its new cases are too few for a pass. Of 6 processes that grew the metal, it grew it in 3, but all of those are just old cases with one more dose. In 6 that grew an oxide or a nitride, it grew no metal, but nothing else either. For 7 precursors, its temperatures of decomposition were a mean 219 K from the published ones (42% of the absolute temperature; +162 K with its sign), or 120 K (23%; +40 K) if their carbon can become graphite, against 85 K for guessing their median. Many of the published ones are only upper bounds, and one is disputed. On the old cases, which are no test of the changes, it grew the metal in 19 of the 24 that did (RPBE in 4, and rev-vdW-DF2 in 2 if every adsorbate crowds every other), and wrongly in 3 of the 11 that didn't. It was off by 78 K (16%; +58 K) in 18 lowest reported temperatures of growth, against 47 K for guessing, and by 267 K (50%; +255 K) in 8 of decomposition, or 126 K (24%; +37 K) with graphite, against 86 K. Temperatures outside 50 to 650 °C count as those ends, and without graphite 9 of the 15 precursors didn't decompose below 650 °C. Most of the processes that grew the metal burn the ligands of Ru, Rh or Ir, and none confirms the model's growth from a chloride, or of a silicide or an aluminide. The model also missed our pass mark on published processes for Co, Cu, Ni, Pt, W and four nitrides, with no silicide or aluminide among them. They were listed beforehand, but the model was then changed after runs on closely related cycles, and a few weren't calculated. In rev-vdW-DF2 it grew the metal in 13 of 15 that did (7 if every adsorbate crowds every other, and 4 in RPBE), though two of those were only a Cu precursor's own decomposition. The count stayed at 13 until more of nitrogen's steps were added, which made it 14, but that came after these results had been seen, so the gain is no test. It grew the metal in just 2 of 12 more that had been set aside as poorer tests. It grew a conducting nitride in 2 of 10 that did, and only from 450 °C. Of 28 that gave an oxide, another nitride or nothing, it wrongly grew the conductor in 11 (4 with that crowding), and nothing in 14. With O₂ or O₃ as the only co-reactant, all 12 processes of Co, Cu, Ni and W really gave oxides, but it gave the metal in 7. It was off by a mean 122 K (23% of the absolute temperature; +89 K with its sign) in 11 lowest reported temperatures of growth, most of all on the nitrides, against 79 K for guessing their median. In 11 temperatures of decomposition, many only bounds and none on Cu or Ni, it was off by 264 K (51%; +264 K), or 135 K (26%; +84 K) with graphite, against 66 K. Those figures count as 650 °C the 2 that didn't grow below that, and the 7 that didn't decompose (1 with graphite)."], "members": [{"member": "Ni(CH2CHCH2)2", "note": "None up to 923 K in rev-vdW-DF2, r²SCAN+rVV10, optB88-vdW and RPBE. Any metal from the precursor by itself grows at this compound face's rates, though it would soon cover the face, so such growth may be false. The precursor's carbon has no sink in the model's main runs, so any that stays shuts the face, and limits the growth by assumption. A lack of deposition by the precursor alone, or a window's upper end, is therefore no sign that it's stable. In the other limit, if its carbon can also become graphite with no barrier, which may be too easy, the precursor alone first goes on depositing at 575 °C in rev-vdW-DF2. Only bare C atoms and chains become graphite, so any other fragments can jam the face, and delay that by over 100 K."}, {"member": "Ni(CH2CHCH2)Cp", "note": "None up to 923 K in rev-vdW-DF2, r²SCAN+rVV10, optB88-vdW and RPBE. The cycles already deposit from 473 K in rev-vdW-DF2 (solid C) and 548 K in optB88-vdW (solid C), and only the favouring of that solid keeps this from counting. How much of it would form wasn't calculated. Any metal from the precursor by itself grows at this compound face's rates, though it would soon cover the face, so such growth may be false. As the precursor lands, a ligand already lets go of much of its hold on the metal, so its binding includes that, and its first barriers aren't those of the whole molecule. Whether a search finds such a form is partly chance, and can make similar precursors' binding differ by over 2 eV. The precursor's carbon has no sink in the model's main runs, so any that stays shuts the face, and limits the growth by assumption. A lack of deposition by the precursor alone, or a window's upper end, is therefore no sign that it's stable. In the other limit, if its carbon can also become graphite with no barrier, which may be too easy, the precursor alone first goes on depositing at 450 °C in rev-vdW-DF2. Only bare C atoms and chains become graphite, so any other fragments can jam the face, and delay that by over 100 K. At 200 and 400 °C in rev-vdW-DF2; 125 °C in r²SCAN+rVV10; 350 °C in optB88-vdW the cycles don't settle, but swing, and their mean is given. Such swings need the model's uniform layer, and may not be real. In rev-vdW-DF2 at 350 and 400 °C a dose converts or removes nearly all of the main solid in the one layer within reach, so with a deeper reach it might go on."}, {"member": "Ni(CO)4", "note": "None up to 923 K in rev-vdW-DF2, r²SCAN+rVV10, optB88-vdW and RPBE. With shared crowding, 798 K. How much of it would form wasn't calculated. Any metal from the precursor by itself grows at this compound face's rates, though it would soon cover the face, so such growth may be false. The precursor's carbon has no sink in the model's main runs, so any that stays shuts the face, and limits the growth by assumption. A lack of deposition by the precursor alone, or a window's upper end, is therefore no sign that it's stable. In the other limit, if its carbon can also become graphite with no barrier, which may be too easy, the precursor alone first goes on depositing at 125 °C in rev-vdW-DF2. Only bare C atoms and chains become graphite, so any other fragments can jam the face, and delay that by over 100 K. In rev-vdW-DF2 at 250 to 400 °C a dose converts or removes nearly all of the main solid in the one layer within reach, so with a deeper reach it might go on. Near or below the simulated amounts of O*, DFT's layers rebuild the face or react, so their saturation is unsure, and a real face may go on reacting."}, {"member": "Ni(EtCp)2", "note": "None up to 923 K in rev-vdW-DF2, r²SCAN+rVV10, optB88-vdW and RPBE. The precursor's carbon has no sink in the model's main runs, so any that stays shuts the face, and limits the growth by assumption. A lack of deposition by the precursor alone, or a window's upper end, is therefore no sign that it's stable. In the other limit, if its carbon can also become graphite with no barrier, which may be too easy, the precursor alone first goes on depositing at 400 °C in rev-vdW-DF2. Only bare C atoms and chains become graphite, so any other fragments can jam the face, and delay that by over 100 K."}, {"member": "Ni(Me-amd)2", "note": "None up to 923 K in rev-vdW-DF2, r²SCAN+rVV10, optB88-vdW and RPBE. How much of it would form wasn't calculated. Any metal from the precursor by itself grows at this compound face's rates, though it would soon cover the face, so such growth may be false. As the precursor lands, a ligand already lets go of much of its hold on the metal, so its binding includes that, and its first barriers aren't those of the whole molecule. Whether a search finds such a form is partly chance, and can make similar precursors' binding differ by over 2 eV. The precursor's carbon has no sink in the model's main runs, so any that stays shuts the face, and limits the growth by assumption. A lack of deposition by the precursor alone, or a window's upper end, is therefore no sign that it's stable. In the other limit, if its carbon can also become graphite with no barrier, which may be too easy, the precursor alone first goes on depositing at 50 °C in rev-vdW-DF2. Only bare C atoms and chains become graphite, so any other fragments can jam the face, and delay that by over 100 K. At 250 °C in rev-vdW-DF2 the cycles don't settle, but swing, and their mean is given. Such swings need the model's uniform layer, and may not be real. In rev-vdW-DF2 at 250 °C a dose converts or removes nearly all of the main solid in the one layer within reach, so with a deeper reach it might go on."}, {"member": "Ni(acac)2", "note": "None up to 923 K in rev-vdW-DF2, r²SCAN+rVV10, optB88-vdW and RPBE. In r²SCAN+rVV10 it may lie at a temperature above 673 K whose equations couldn't be integrated. As the precursor lands, a ligand already lets go of much of its hold on the metal, so its binding includes that, and its first barriers aren't those of the whole molecule. Whether a search finds such a form is partly chance, and can make similar precursors' binding differ by over 2 eV. The precursor's carbon has no sink in the model's main runs, so any that stays shuts the face, and limits the growth by assumption. A lack of deposition by the precursor alone, or a window's upper end, is therefore no sign that it's stable. In the other limit, if its carbon can also become graphite with no barrier, which may be too easy, the precursor alone still stops up to 650 °C in rev-vdW-DF2. Other residues, or fragments that don't reach bare C, can still shut the face, so that is no sign of stability either. Near or below the simulated amounts of O*, DFT's layers rebuild the face or react, so their saturation is unsure, and a real face may go on reacting."}, {"member": "Ni(dmap)2", "note": "None up to 923 K in rev-vdW-DF2, r²SCAN+rVV10, optB88-vdW and RPBE. The cycles already deposit from 848 K in rev-vdW-DF2 (solid C), 723 K in r²SCAN+rVV10 (solid Al2O3), 873 K in optB88-vdW (solid C) and 473 K in RPBE (solid C), and only the favouring of that solid keeps this from counting. How much of it would form wasn't calculated. Any metal from the precursor by itself grows at this compound face's rates, though it would soon cover the face, so such growth may be false. As the precursor lands, a ligand already lets go of much of its hold on the metal, so its binding includes that, and its first barriers aren't those of the whole molecule. Whether a search finds such a form is partly chance, and can make similar precursors' binding differ by over 2 eV. The precursor's carbon has no sink in the model's main runs, so any that stays shuts the face, and limits the growth by assumption. A lack of deposition by the precursor alone, or a window's upper end, is therefore no sign that it's stable. In the other limit, if its carbon can also become graphite with no barrier, which may be too easy, the precursor alone first goes on depositing at 50 °C in rev-vdW-DF2. Only bare C atoms and chains become graphite, so any other fragments can jam the face, and delay that by over 100 K. Near or below the simulated amounts of O*, DFT's layers rebuild the face or react, so their saturation is unsure, and a real face may go on reacting."}, {"member": "Ni(iPr-amd)2", "note": "None up to 923 K in rev-vdW-DF2, r²SCAN+rVV10, optB88-vdW and RPBE. The precursor's carbon has no sink in the model's main runs, so any that stays shuts the face, and limits the growth by assumption. A lack of deposition by the precursor alone, or a window's upper end, is therefore no sign that it's stable. In the other limit, if its carbon can also become graphite with no barrier, which may be too easy, the precursor alone still stops up to 650 °C in rev-vdW-DF2. Other residues, or fragments that don't reach bare C, can still shut the face, so that is no sign of stability either."}, {"member": "Ni(iPr-dad)2", "note": "None up to 923 K in rev-vdW-DF2, r²SCAN+rVV10, optB88-vdW and RPBE. The precursor's carbon has no sink in the model's main runs, so any that stays shuts the face, and limits the growth by assumption. A lack of deposition by the precursor alone, or a window's upper end, is therefore no sign that it's stable. In the other limit, if its carbon can also become graphite with no barrier, which may be too easy, the precursor alone still stops up to 650 °C in rev-vdW-DF2. Other residues, or fragments that don't reach bare C, can still shut the face, so that is no sign of stability either."}, {"member": "Ni(tmeda)Cl2", "note": "None up to 923 K in rev-vdW-DF2, r²SCAN+rVV10 and optB88-vdW. Any metal from the precursor by itself grows at this compound face's rates, though it would soon cover the face, so such growth may be false. As the precursor lands, a ligand already lets go of much of its hold on the metal, so its binding includes that, and its first barriers aren't those of the whole molecule. Whether a search finds such a form is partly chance, and can make similar precursors' binding differ by over 2 eV. The precursor's carbon has no sink in the model's main runs, so any that stays shuts the face, and limits the growth by assumption. A lack of deposition by the precursor alone, or a window's upper end, is therefore no sign that it's stable. In the other limit, if its carbon can also become graphite with no barrier, which may be too easy, the precursor alone first goes on depositing at 350 °C in rev-vdW-DF2. Only bare C atoms and chains become graphite, so any other fragments can jam the face, and delay that by over 100 K. Each functional takes free Ni(tmeda)Cl2 at its own lowest spin, with 0 unpaired electrons in rev-vdW-DF2, but 2 in r²SCAN+rVV10 and 2 in RPBE. On the face they all began from rev-vdW-DF2's spin, so one that favours another may bind it too weakly, by up to several tenths of an eV. Growth counts as self-limited at 200 °C in RPBE, but may not be saturated, since at up to 100 K less the deposit rises steeply with a longer dose. In rev-vdW-DF2 at 300 to 400 °C a dose converts or removes nearly all of the main solid in the one layer within reach, so with a deeper reach it might go on. Near or below the simulated amounts of C*, DFT's layers rebuild the face or react, so their saturation is unsure, and a real face may go on reacting.", "RPBE": 423.0}, {"member": "NiCl2", "note": "None up to 923 K in rev-vdW-DF2. How much of it would form wasn't calculated. Its outcome depends on steps whose tops weren't found. For this halide the functionals may err downhill. rev-vdW-DF2's enthalpy of NiCl2(g) → Ni(s) + Cl2(g) at 25 °C is 0.29 eV, 63% under CCSD(T)'s 0.78 (which uses the metal's measured sublimation), and optB88-vdW's is near it. So their growth, above all by the precursor alone, may be false or begin too cold. Any metal from the precursor by itself grows at this compound face's rates, though it would soon cover the face, so such growth may be false. In rev-vdW-DF2 NiCl2's dose is over 10,000 times its vapour pressure at 50 to 275 °C, so it would probably just condense there. The model doesn't let it, so any growth there may be false. At 100 °C in optB88-vdW; 150 °C in RPBE the cycles don't settle, but swing, and their mean is given. Such swings need the model's uniform layer, and may not be real. In rev-vdW-DF2 at 125 to 400 °C a dose converts or removes nearly all of the main solid in the one layer within reach, so with a deeper reach it might go on.", "RPBE": 398.0}, {"member": "NiCp(NO)", "note": "None up to 923 K in rev-vdW-DF2, r²SCAN+rVV10, optB88-vdW and RPBE. Any metal from the precursor by itself grows at this compound face's rates, though it would soon cover the face, so such growth may be false. As the precursor lands, a ligand already lets go of much of its hold on the metal, so its binding includes that, and its first barriers aren't those of the whole molecule. Whether a search finds such a form is partly chance, and can make similar precursors' binding differ by over 2 eV. The precursor's carbon has no sink in the model's main runs, so any that stays shuts the face, and limits the growth by assumption. A lack of deposition by the precursor alone, or a window's upper end, is therefore no sign that it's stable. In the other limit, if its carbon can also become graphite with no barrier, which may be too easy, the precursor alone still stops up to 650 °C in rev-vdW-DF2. Other residues, or fragments that don't reach bare C, can still shut the face, so that is no sign of stability either. Near or below the simulated amounts of O*, DFT's layers rebuild the face or react, so their saturation is unsure, and a real face may go on reacting."}]}, {"quantity": "the lowest temperature at which the precursor by itself goes on depositing its metal, or a carbide, nitride, oxide or phosphide of it, in K", "methods_and_checks": ["Our own mean-field simulations of thermal ALD on one face of the film, every 25 °C from 50 to 650 °C, with rate constants from plane-wave DFT: rev-vdW-DF2's structures and vibrations, and each functional's single points. Doses are 10 Pa of the precursor for 2 s and 100 Pa of each co-reactant for 10 s. optB88-vdW is close kin to rev-vdW-DF2, and RPBE has no dispersion, which can give a molecule a false barrier to landing. The model has only the film's own surface and buries free carbon only where a quantity says so, so it can miss the decomposition that ends a real window. It assumes that by-products never return, so that an uphill cycle can run, that a dose of Si or B limits itself, and that just one layer of a compound film can react in a cycle, and mixes freely. It also assumes that H and a co-reactant's own species don't crowd the precursor's, though in DFT's layers they do. Many windows rest on that, so a note gives rev-vdW-DF2's value with shared crowding where it differs. Each cycle has its own list of steps, whose choice can change a carbon-bearing precursor's growth hundreds of times, and decide whether there is any. A full layer can jam, since a step's products need their whole size in it, which can give a false lack of growth. Growth can be very sensitive to those sizes: making one residue 7% smaller cut one cycle's a hundredfold, and giving fragments that differ only in H their own sizes, in place of one, moved some onsets by over 200 K, in several functionals alike. Growth counts as the film's where it's near its composition, the precursor doesn't go on depositing with its residues, and no one foreign solid stays favoured, with over one atom a nm² of its foreign elements on the face, through all the doses (in unlimited growth, the precursor's) of the last cycle, or of most of the last ones where they swing. One usually is after some dose, so a real film may be impure. Growth doesn't count as self-limited where a longer dose of the precursor, or of a co-reactant with Al or Zn, was found to raise the deposit steeply, to several layers. All four functionals put every checked deposition from a halide, a carbonyl or RuO4 too far uphill, by about half of its enthalpy's mean size, so a lack of growth, or etching, may be false even where they agree. This model missed our pass mark against published processes (70% of each outcome right, and temperatures within 50 K, better than guessing their median and 75% in order). So did an earlier version, whose cases guided its changes. It ran at its own doses, on flat faces, and is fitted to no case, but wasn't built blind to any. Growth counted, self-limited or not, at any temperature that the paper tried, unless one foreign solid stayed favoured. The figures are rev-vdW-DF2's. Its new cases are too few for a pass. Of 6 processes that grew the metal, it grew it in 3, but all of those are just old cases with one more dose. In 6 that grew an oxide or a nitride, it grew no metal, but nothing else either. For 7 precursors, its temperatures of decomposition were a mean 219 K from the published ones (42% of the absolute temperature; +162 K with its sign), or 120 K (23%; +40 K) if their carbon can become graphite, against 85 K for guessing their median. Many of the published ones are only upper bounds, and one is disputed. On the old cases, which are no test of the changes, it grew the metal in 19 of the 24 that did (RPBE in 4, and rev-vdW-DF2 in 2 if every adsorbate crowds every other), and wrongly in 3 of the 11 that didn't. It was off by 78 K (16%; +58 K) in 18 lowest reported temperatures of growth, against 47 K for guessing, and by 267 K (50%; +255 K) in 8 of decomposition, or 126 K (24%; +37 K) with graphite, against 86 K. Temperatures outside 50 to 650 °C count as those ends, and without graphite 9 of the 15 precursors didn't decompose below 650 °C. Most of the processes that grew the metal burn the ligands of Ru, Rh or Ir, and none confirms the model's growth from a chloride, or of a silicide or an aluminide. The model also missed our pass mark on published processes for Co, Cu, Ni, Pt, W and four nitrides, with no silicide or aluminide among them. They were listed beforehand, but the model was then changed after runs on closely related cycles, and a few weren't calculated. In rev-vdW-DF2 it grew the metal in 13 of 15 that did (7 if every adsorbate crowds every other, and 4 in RPBE), though two of those were only a Cu precursor's own decomposition. The count stayed at 13 until more of nitrogen's steps were added, which made it 14, but that came after these results had been seen, so the gain is no test. It grew the metal in just 2 of 12 more that had been set aside as poorer tests. It grew a conducting nitride in 2 of 10 that did, and only from 450 °C. Of 28 that gave an oxide, another nitride or nothing, it wrongly grew the conductor in 11 (4 with that crowding), and nothing in 14. With O₂ or O₃ as the only co-reactant, all 12 processes of Co, Cu, Ni and W really gave oxides, but it gave the metal in 7. It was off by a mean 122 K (23% of the absolute temperature; +89 K with its sign) in 11 lowest reported temperatures of growth, most of all on the nitrides, against 79 K for guessing their median. In 11 temperatures of decomposition, many only bounds and none on Cu or Ni, it was off by 264 K (51%; +264 K), or 135 K (26%; +84 K) with graphite, against 66 K. Those figures count as 650 °C the 2 that didn't grow below that, and the 7 that didn't decompose (1 with graphite)."], "members": [{"member": "Ni(CH2CHCH2)2", "note": "With shared crowding, 823 K. Any metal from the precursor by itself grows at this compound face's rates, though it would soon cover the face, so such growth may be false. The precursor's carbon has no sink in the model's main runs, so any that stays shuts the face, and limits the growth by assumption. A lack of deposition by the precursor alone, or a window's upper end, is therefore no sign that it's stable. In the other limit, if its carbon can also become graphite with no barrier, which may be too easy, the precursor alone first goes on depositing at 575 °C in rev-vdW-DF2. Only bare C atoms and chains become graphite, so any other fragments can jam the face, and delay that by over 100 K.", "rev-vdW-DF2": 848.0, "r²SCAN+rVV10": 923.0, "optB88-vdW": 848.0, "RPBE": 873.0}, {"member": "Ni(CH2CHCH2)Cp", "note": "Any metal from the precursor by itself grows at this compound face's rates, though it would soon cover the face, so such growth may be false. As the precursor lands, a ligand already lets go of much of its hold on the metal, so its binding includes that, and its first barriers aren't those of the whole molecule. Whether a search finds such a form is partly chance, and can make similar precursors' binding differ by over 2 eV. The precursor's carbon has no sink in the model's main runs, so any that stays shuts the face, and limits the growth by assumption. A lack of deposition by the precursor alone, or a window's upper end, is therefore no sign that it's stable. In the other limit, if its carbon can also become graphite with no barrier, which may be too easy, the precursor alone first goes on depositing at 450 °C in rev-vdW-DF2. Only bare C atoms and chains become graphite, so any other fragments can jam the face, and delay that by over 100 K.", "rev-vdW-DF2": 773.0, "r²SCAN+rVV10": 848.0, "optB88-vdW": 798.0, "RPBE": 823.0}, {"member": "Ni(CO)4", "note": "With shared crowding, 398 K. Any metal from the precursor by itself grows at this compound face's rates, though it would soon cover the face, so such growth may be false. The precursor's carbon has no sink in the model's main runs, so any that stays shuts the face, and limits the growth by assumption. A lack of deposition by the precursor alone, or a window's upper end, is therefore no sign that it's stable. In the other limit, if its carbon can also become graphite with no barrier, which may be too easy, the precursor alone first goes on depositing at 125 °C in rev-vdW-DF2. Only bare C atoms and chains become graphite, so any other fragments can jam the face, and delay that by over 100 K. Near or below the simulated amounts of O*, DFT's layers rebuild the face or react, so their saturation is unsure, and a real face may go on reacting.", "r²SCAN+rVV10": 423.0, "RPBE": 523.0}, {"member": "Ni(EtCp)2", "note": "No temperature can be given in rev-vdW-DF2, r²SCAN+rVV10, optB88-vdW and RPBE. With shared crowding, 873 K. The precursor's carbon has no sink in the model's main runs, so any that stays shuts the face, and limits the growth by assumption. A lack of deposition by the precursor alone, or a window's upper end, is therefore no sign that it's stable. In the other limit, if its carbon can also become graphite with no barrier, which may be too easy, the precursor alone first goes on depositing at 400 °C in rev-vdW-DF2. Only bare C atoms and chains become graphite, so any other fragments can jam the face, and delay that by over 100 K."}, {"member": "Ni(Me-amd)2", "note": "Perhaps lower in rev-vdW-DF2. With shared crowding, 448 K. Any metal from the precursor by itself grows at this compound face's rates, though it would soon cover the face, so such growth may be false. As the precursor lands, a ligand already lets go of much of its hold on the metal, so its binding includes that, and its first barriers aren't those of the whole molecule. Whether a search finds such a form is partly chance, and can make similar precursors' binding differ by over 2 eV. The precursor's carbon has no sink in the model's main runs, so any that stays shuts the face, and limits the growth by assumption. A lack of deposition by the precursor alone, or a window's upper end, is therefore no sign that it's stable. In the other limit, if its carbon can also become graphite with no barrier, which may be too easy, the precursor alone first goes on depositing at 50 °C in rev-vdW-DF2. Only bare C atoms and chains become graphite, so any other fragments can jam the face, and delay that by over 100 K.", "optB88-vdW": 348.0, "RPBE": 348.0}, {"member": "Ni(acac)2", "note": "No temperature can be given in rev-vdW-DF2, r²SCAN+rVV10, optB88-vdW and RPBE. In r²SCAN+rVV10 it may lie at a temperature above 673 K whose equations couldn't be integrated. As the precursor lands, a ligand already lets go of much of its hold on the metal, so its binding includes that, and its first barriers aren't those of the whole molecule. Whether a search finds such a form is partly chance, and can make similar precursors' binding differ by over 2 eV. The precursor's carbon has no sink in the model's main runs, so any that stays shuts the face, and limits the growth by assumption. A lack of deposition by the precursor alone, or a window's upper end, is therefore no sign that it's stable. In the other limit, if its carbon can also become graphite with no barrier, which may be too easy, the precursor alone still stops up to 650 °C in rev-vdW-DF2. Other residues, or fragments that don't reach bare C, can still shut the face, so that is no sign of stability either. Near or below the simulated amounts of O*, DFT's layers rebuild the face or react, so their saturation is unsure, and a real face may go on reacting."}, {"member": "Ni(dmap)2", "note": "Perhaps lower in rev-vdW-DF2, r²SCAN+rVV10 and optB88-vdW. Any metal from the precursor by itself grows at this compound face's rates, though it would soon cover the face, so such growth may be false. As the precursor lands, a ligand already lets go of much of its hold on the metal, so its binding includes that, and its first barriers aren't those of the whole molecule. Whether a search finds such a form is partly chance, and can make similar precursors' binding differ by over 2 eV. The precursor's carbon has no sink in the model's main runs, so any that stays shuts the face, and limits the growth by assumption. A lack of deposition by the precursor alone, or a window's upper end, is therefore no sign that it's stable. In the other limit, if its carbon can also become graphite with no barrier, which may be too easy, the precursor alone first goes on depositing at 50 °C in rev-vdW-DF2. Only bare C atoms and chains become graphite, so any other fragments can jam the face, and delay that by over 100 K. Near or below the simulated amounts of O*, DFT's layers rebuild the face or react, so their saturation is unsure, and a real face may go on reacting.", "RPBE": 398.0}, {"member": "Ni(iPr-amd)2", "note": "No temperature can be given in rev-vdW-DF2, r²SCAN+rVV10, optB88-vdW and RPBE. The precursor's carbon has no sink in the model's main runs, so any that stays shuts the face, and limits the growth by assumption. A lack of deposition by the precursor alone, or a window's upper end, is therefore no sign that it's stable. In the other limit, if its carbon can also become graphite with no barrier, which may be too easy, the precursor alone still stops up to 650 °C in rev-vdW-DF2. Other residues, or fragments that don't reach bare C, can still shut the face, so that is no sign of stability either."}, {"member": "Ni(iPr-dad)2", "note": "No temperature can be given in rev-vdW-DF2, r²SCAN+rVV10, optB88-vdW and RPBE. The precursor's carbon has no sink in the model's main runs, so any that stays shuts the face, and limits the growth by assumption. A lack of deposition by the precursor alone, or a window's upper end, is therefore no sign that it's stable. In the other limit, if its carbon can also become graphite with no barrier, which may be too easy, the precursor alone still stops up to 650 °C in rev-vdW-DF2. Other residues, or fragments that don't reach bare C, can still shut the face, so that is no sign of stability either."}, {"member": "Ni(tmeda)Cl2", "note": "With shared crowding, 648 K. Any metal from the precursor by itself grows at this compound face's rates, though it would soon cover the face, so such growth may be false. As the precursor lands, a ligand already lets go of much of its hold on the metal, so its binding includes that, and its first barriers aren't those of the whole molecule. Whether a search finds such a form is partly chance, and can make similar precursors' binding differ by over 2 eV. The precursor's carbon has no sink in the model's main runs, so any that stays shuts the face, and limits the growth by assumption. A lack of deposition by the precursor alone, or a window's upper end, is therefore no sign that it's stable. In the other limit, if its carbon can also become graphite with no barrier, which may be too easy, the precursor alone first goes on depositing at 350 °C in rev-vdW-DF2. Only bare C atoms and chains become graphite, so any other fragments can jam the face, and delay that by over 100 K. Each functional takes free Ni(tmeda)Cl2 at its own lowest spin, with 0 unpaired electrons in rev-vdW-DF2, but 2 in r²SCAN+rVV10 and 2 in RPBE. On the face they all began from rev-vdW-DF2's spin, so one that favours another may bind it too weakly, by up to several tenths of an eV. Near or below the simulated amounts of C*, DFT's layers rebuild the face or react, so their saturation is unsure, and a real face may go on reacting.", "rev-vdW-DF2": 773.0, "r²SCAN+rVV10": 848.0, "optB88-vdW": 773.0, "RPBE": 848.0}, {"member": "NiCl2", "note": "Its outcome depends on steps whose tops weren't found. For this halide the functionals may err downhill. rev-vdW-DF2's enthalpy of NiCl2(g) → Ni(s) + Cl2(g) at 25 °C is 0.29 eV, 63% under CCSD(T)'s 0.78 (which uses the metal's measured sublimation), and optB88-vdW's is near it. So their growth, above all by the precursor alone, may be false or begin too cold. Any metal from the precursor by itself grows at this compound face's rates, though it would soon cover the face, so such growth may be false. In rev-vdW-DF2 NiCl2's dose is over 10,000 times its vapour pressure at 50 to 275 °C, so it would probably just condense there. The model doesn't let it, so any growth there may be false.", "rev-vdW-DF2": 523.0, "r²SCAN+rVV10": 923.0, "optB88-vdW": 573.0, "RPBE": 898.0}, {"member": "NiCp(NO)", "note": "No temperature can be given in r²SCAN+rVV10 and optB88-vdW. With shared crowding, none. Any metal from the precursor by itself grows at this compound face's rates, though it would soon cover the face, so such growth may be false. As the precursor lands, a ligand already lets go of much of its hold on the metal, so its binding includes that, and its first barriers aren't those of the whole molecule. Whether a search finds such a form is partly chance, and can make similar precursors' binding differ by over 2 eV. The precursor's carbon has no sink in the model's main runs, so any that stays shuts the face, and limits the growth by assumption. A lack of deposition by the precursor alone, or a window's upper end, is therefore no sign that it's stable. In the other limit, if its carbon can also become graphite with no barrier, which may be too easy, the precursor alone still stops up to 650 °C in rev-vdW-DF2. Other residues, or fragments that don't reach bare C, can still shut the face, so that is no sign of stability either. Near or below the simulated amounts of O*, DFT's layers rebuild the face or react, so their saturation is unsure, and a real face may go on reacting.", "rev-vdW-DF2": 898.0, "RPBE": 923.0}]}, {"quantity": "the lowest temperature at which one dose of the precursor by itself leaves a C atom a nm² in broken ligands, in K", "methods_and_checks": ["Our own mean-field simulations of thermal ALD on one face of the film, every 25 °C from 50 to 650 °C, with rate constants from plane-wave DFT: rev-vdW-DF2's structures and vibrations, and each functional's single points. Doses are 10 Pa of the precursor for 2 s and 100 Pa of each co-reactant for 10 s. optB88-vdW is close kin to rev-vdW-DF2, and RPBE has no dispersion, which can give a molecule a false barrier to landing. The model has only the film's own surface and buries free carbon only where a quantity says so, so it can miss the decomposition that ends a real window. It assumes that by-products never return, so that an uphill cycle can run, that a dose of Si or B limits itself, and that just one layer of a compound film can react in a cycle, and mixes freely. It also assumes that H and a co-reactant's own species don't crowd the precursor's, though in DFT's layers they do. Many windows rest on that, so a note gives rev-vdW-DF2's value with shared crowding where it differs. Each cycle has its own list of steps, whose choice can change a carbon-bearing precursor's growth hundreds of times, and decide whether there is any. A full layer can jam, since a step's products need their whole size in it, which can give a false lack of growth. Growth can be very sensitive to those sizes: making one residue 7% smaller cut one cycle's a hundredfold, and giving fragments that differ only in H their own sizes, in place of one, moved some onsets by over 200 K, in several functionals alike. Growth counts as the film's where it's near its composition, the precursor doesn't go on depositing with its residues, and no one foreign solid stays favoured, with over one atom a nm² of its foreign elements on the face, through all the doses (in unlimited growth, the precursor's) of the last cycle, or of most of the last ones where they swing. One usually is after some dose, so a real film may be impure. Growth doesn't count as self-limited where a longer dose of the precursor, or of a co-reactant with Al or Zn, was found to raise the deposit steeply, to several layers. All four functionals put every checked deposition from a halide, a carbonyl or RuO4 too far uphill, by about half of its enthalpy's mean size, so a lack of growth, or etching, may be false even where they agree. This model missed our pass mark against published processes (70% of each outcome right, and temperatures within 50 K, better than guessing their median and 75% in order). So did an earlier version, whose cases guided its changes. It ran at its own doses, on flat faces, and is fitted to no case, but wasn't built blind to any. Growth counted, self-limited or not, at any temperature that the paper tried, unless one foreign solid stayed favoured. The figures are rev-vdW-DF2's. Its new cases are too few for a pass. Of 6 processes that grew the metal, it grew it in 3, but all of those are just old cases with one more dose. In 6 that grew an oxide or a nitride, it grew no metal, but nothing else either. For 7 precursors, its temperatures of decomposition were a mean 219 K from the published ones (42% of the absolute temperature; +162 K with its sign), or 120 K (23%; +40 K) if their carbon can become graphite, against 85 K for guessing their median. Many of the published ones are only upper bounds, and one is disputed. On the old cases, which are no test of the changes, it grew the metal in 19 of the 24 that did (RPBE in 4, and rev-vdW-DF2 in 2 if every adsorbate crowds every other), and wrongly in 3 of the 11 that didn't. It was off by 78 K (16%; +58 K) in 18 lowest reported temperatures of growth, against 47 K for guessing, and by 267 K (50%; +255 K) in 8 of decomposition, or 126 K (24%; +37 K) with graphite, against 86 K. Temperatures outside 50 to 650 °C count as those ends, and without graphite 9 of the 15 precursors didn't decompose below 650 °C. Most of the processes that grew the metal burn the ligands of Ru, Rh or Ir, and none confirms the model's growth from a chloride, or of a silicide or an aluminide. The model also missed our pass mark on published processes for Co, Cu, Ni, Pt, W and four nitrides, with no silicide or aluminide among them. They were listed beforehand, but the model was then changed after runs on closely related cycles, and a few weren't calculated. In rev-vdW-DF2 it grew the metal in 13 of 15 that did (7 if every adsorbate crowds every other, and 4 in RPBE), though two of those were only a Cu precursor's own decomposition. The count stayed at 13 until more of nitrogen's steps were added, which made it 14, but that came after these results had been seen, so the gain is no test. It grew the metal in just 2 of 12 more that had been set aside as poorer tests. It grew a conducting nitride in 2 of 10 that did, and only from 450 °C. Of 28 that gave an oxide, another nitride or nothing, it wrongly grew the conductor in 11 (4 with that crowding), and nothing in 14. With O₂ or O₃ as the only co-reactant, all 12 processes of Co, Cu, Ni and W really gave oxides, but it gave the metal in 7. It was off by a mean 122 K (23% of the absolute temperature; +89 K with its sign) in 11 lowest reported temperatures of growth, most of all on the nitrides, against 79 K for guessing their median. In 11 temperatures of decomposition, many only bounds and none on Cu or Ni, it was off by 264 K (51%; +264 K), or 135 K (26%; +84 K) with graphite, against 66 K. Those figures count as 650 °C the 2 that didn't grow below that, and the 7 that didn't decompose (1 with graphite)."], "members": [{"member": "Ni(CH2CHCH2)2", "note": "Perhaps lower in rev-vdW-DF2, r²SCAN+rVV10, optB88-vdW and RPBE. Any metal from the precursor by itself grows at this compound face's rates, though it would soon cover the face, so such growth may be false. The precursor's carbon has no sink in the model's main runs, so any that stays shuts the face, and limits the growth by assumption. A lack of deposition by the precursor alone, or a window's upper end, is therefore no sign that it's stable. In the other limit, if its carbon can also become graphite with no barrier, which may be too easy, the precursor alone first goes on depositing at 575 °C in rev-vdW-DF2. Only bare C atoms and chains become graphite, so any other fragments can jam the face, and delay that by over 100 K."}, {"member": "Ni(CH2CHCH2)Cp", "note": "Perhaps lower in rev-vdW-DF2, r²SCAN+rVV10, optB88-vdW and RPBE. With shared crowding, 423 K. Any metal from the precursor by itself grows at this compound face's rates, though it would soon cover the face, so such growth may be false. As the precursor lands, a ligand already lets go of much of its hold on the metal, so its binding includes that, and its first barriers aren't those of the whole molecule. Whether a search finds such a form is partly chance, and can make similar precursors' binding differ by over 2 eV. The precursor's carbon has no sink in the model's main runs, so any that stays shuts the face, and limits the growth by assumption. A lack of deposition by the precursor alone, or a window's upper end, is therefore no sign that it's stable. In the other limit, if its carbon can also become graphite with no barrier, which may be too easy, the precursor alone first goes on depositing at 450 °C in rev-vdW-DF2. Only bare C atoms and chains become graphite, so any other fragments can jam the face, and delay that by over 100 K."}, {"member": "Ni(CO)4", "note": "Perhaps lower in rev-vdW-DF2, optB88-vdW and RPBE. Any metal from the precursor by itself grows at this compound face's rates, though it would soon cover the face, so such growth may be false. The precursor's carbon has no sink in the model's main runs, so any that stays shuts the face, and limits the growth by assumption. A lack of deposition by the precursor alone, or a window's upper end, is therefore no sign that it's stable. In the other limit, if its carbon can also become graphite with no barrier, which may be too easy, the precursor alone first goes on depositing at 125 °C in rev-vdW-DF2. Only bare C atoms and chains become graphite, so any other fragments can jam the face, and delay that by over 100 K. Near or below the simulated amounts of O*, DFT's layers rebuild the face or react, so their saturation is unsure, and a real face may go on reacting."}, {"member": "Ni(EtCp)2", "note": "Perhaps lower in rev-vdW-DF2, r²SCAN+rVV10, optB88-vdW and RPBE. The precursor's carbon has no sink in the model's main runs, so any that stays shuts the face, and limits the growth by assumption. A lack of deposition by the precursor alone, or a window's upper end, is therefore no sign that it's stable. In the other limit, if its carbon can also become graphite with no barrier, which may be too easy, the precursor alone first goes on depositing at 400 °C in rev-vdW-DF2. Only bare C atoms and chains become graphite, so any other fragments can jam the face, and delay that by over 100 K."}, {"member": "Ni(Me-amd)2", "note": "Perhaps lower in rev-vdW-DF2, r²SCAN+rVV10, optB88-vdW and RPBE. Any metal from the precursor by itself grows at this compound face's rates, though it would soon cover the face, so such growth may be false. As the precursor lands, a ligand already lets go of much of its hold on the metal, so its binding includes that, and its first barriers aren't those of the whole molecule. Whether a search finds such a form is partly chance, and can make similar precursors' binding differ by over 2 eV. The precursor's carbon has no sink in the model's main runs, so any that stays shuts the face, and limits the growth by assumption. A lack of deposition by the precursor alone, or a window's upper end, is therefore no sign that it's stable. In the other limit, if its carbon can also become graphite with no barrier, which may be too easy, the precursor alone first goes on depositing at 50 °C in rev-vdW-DF2. Only bare C atoms and chains become graphite, so any other fragments can jam the face, and delay that by over 100 K."}, {"member": "Ni(acac)2", "note": "Perhaps lower in rev-vdW-DF2, r²SCAN+rVV10, optB88-vdW and RPBE. As the precursor lands, a ligand already lets go of much of its hold on the metal, so its binding includes that, and its first barriers aren't those of the whole molecule. Whether a search finds such a form is partly chance, and can make similar precursors' binding differ by over 2 eV. The precursor's carbon has no sink in the model's main runs, so any that stays shuts the face, and limits the growth by assumption. A lack of deposition by the precursor alone, or a window's upper end, is therefore no sign that it's stable. In the other limit, if its carbon can also become graphite with no barrier, which may be too easy, the precursor alone still stops up to 650 °C in rev-vdW-DF2. Other residues, or fragments that don't reach bare C, can still shut the face, so that is no sign of stability either. Near or below the simulated amounts of O*, DFT's layers rebuild the face or react, so their saturation is unsure, and a real face may go on reacting."}, {"member": "Ni(dmap)2", "note": "Perhaps lower in optB88-vdW. Any metal from the precursor by itself grows at this compound face's rates, though it would soon cover the face, so such growth may be false. As the precursor lands, a ligand already lets go of much of its hold on the metal, so its binding includes that, and its first barriers aren't those of the whole molecule. Whether a search finds such a form is partly chance, and can make similar precursors' binding differ by over 2 eV. The precursor's carbon has no sink in the model's main runs, so any that stays shuts the face, and limits the growth by assumption. A lack of deposition by the precursor alone, or a window's upper end, is therefore no sign that it's stable. In the other limit, if its carbon can also become graphite with no barrier, which may be too easy, the precursor alone first goes on depositing at 50 °C in rev-vdW-DF2. Only bare C atoms and chains become graphite, so any other fragments can jam the face, and delay that by over 100 K. Near or below the simulated amounts of O*, DFT's layers rebuild the face or react, so their saturation is unsure, and a real face may go on reacting.", "rev-vdW-DF2": 398.0, "r²SCAN+rVV10": 423.0, "RPBE": 423.0}, {"member": "Ni(iPr-amd)2", "note": "None up to 923 K in RPBE. Perhaps lower in rev-vdW-DF2, r²SCAN+rVV10 and optB88-vdW. The precursor's carbon has no sink in the model's main runs, so any that stays shuts the face, and limits the growth by assumption. A lack of deposition by the precursor alone, or a window's upper end, is therefore no sign that it's stable. In the other limit, if its carbon can also become graphite with no barrier, which may be too easy, the precursor alone still stops up to 650 °C in rev-vdW-DF2. Other residues, or fragments that don't reach bare C, can still shut the face, so that is no sign of stability either."}, {"member": "Ni(iPr-dad)2", "note": "None up to 923 K in RPBE. Perhaps lower in rev-vdW-DF2, r²SCAN+rVV10 and optB88-vdW. The precursor's carbon has no sink in the model's main runs, so any that stays shuts the face, and limits the growth by assumption. A lack of deposition by the precursor alone, or a window's upper end, is therefore no sign that it's stable. In the other limit, if its carbon can also become graphite with no barrier, which may be too easy, the precursor alone still stops up to 650 °C in rev-vdW-DF2. Other residues, or fragments that don't reach bare C, can still shut the face, so that is no sign of stability either."}, {"member": "Ni(tmeda)Cl2", "note": "None up to 923 K in RPBE. Perhaps lower in rev-vdW-DF2 and r²SCAN+rVV10. Any metal from the precursor by itself grows at this compound face's rates, though it would soon cover the face, so such growth may be false. As the precursor lands, a ligand already lets go of much of its hold on the metal, so its binding includes that, and its first barriers aren't those of the whole molecule. Whether a search finds such a form is partly chance, and can make similar precursors' binding differ by over 2 eV. The precursor's carbon has no sink in the model's main runs, so any that stays shuts the face, and limits the growth by assumption. A lack of deposition by the precursor alone, or a window's upper end, is therefore no sign that it's stable. In the other limit, if its carbon can also become graphite with no barrier, which may be too easy, the precursor alone first goes on depositing at 350 °C in rev-vdW-DF2. Only bare C atoms and chains become graphite, so any other fragments can jam the face, and delay that by over 100 K. Each functional takes free Ni(tmeda)Cl2 at its own lowest spin, with 0 unpaired electrons in rev-vdW-DF2, but 2 in r²SCAN+rVV10 and 2 in RPBE. On the face they all began from rev-vdW-DF2's spin, so one that favours another may bind it too weakly, by up to several tenths of an eV. Near or below the simulated amounts of C*, DFT's layers rebuild the face or react, so their saturation is unsure, and a real face may go on reacting.", "optB88-vdW": 348.0}, {"member": "NiCp(NO)", "note": "With shared crowding, 448 K. Any metal from the precursor by itself grows at this compound face's rates, though it would soon cover the face, so such growth may be false. As the precursor lands, a ligand already lets go of much of its hold on the metal, so its binding includes that, and its first barriers aren't those of the whole molecule. Whether a search finds such a form is partly chance, and can make similar precursors' binding differ by over 2 eV. The precursor's carbon has no sink in the model's main runs, so any that stays shuts the face, and limits the growth by assumption. A lack of deposition by the precursor alone, or a window's upper end, is therefore no sign that it's stable. In the other limit, if its carbon can also become graphite with no barrier, which may be too easy, the precursor alone still stops up to 650 °C in rev-vdW-DF2. Other residues, or fragments that don't reach bare C, can still shut the face, so that is no sign of stability either. Near or below the simulated amounts of O*, DFT's layers rebuild the face or react, so their saturation is unsure, and a real face may go on reacting.", "rev-vdW-DF2": 698.0, "r²SCAN+rVV10": 498.0, "optB88-vdW": 848.0, "RPBE": 798.0}]}, {"quantity": "the lowest temperature at which the precursor by itself goes on depositing if its carbon can also become graphite with no barrier, in K", "methods_and_checks": ["Our own mean-field simulations of thermal ALD on one face of the film, every 25 °C from 50 to 650 °C, with rate constants from plane-wave DFT: rev-vdW-DF2's structures and vibrations, and each functional's single points. Doses are 10 Pa of the precursor for 2 s and 100 Pa of each co-reactant for 10 s. optB88-vdW is close kin to rev-vdW-DF2, and RPBE has no dispersion, which can give a molecule a false barrier to landing. The model has only the film's own surface and buries free carbon only where a quantity says so, so it can miss the decomposition that ends a real window. It assumes that by-products never return, so that an uphill cycle can run, that a dose of Si or B limits itself, and that just one layer of a compound film can react in a cycle, and mixes freely. It also assumes that H and a co-reactant's own species don't crowd the precursor's, though in DFT's layers they do. Many windows rest on that, so a note gives rev-vdW-DF2's value with shared crowding where it differs. Each cycle has its own list of steps, whose choice can change a carbon-bearing precursor's growth hundreds of times, and decide whether there is any. A full layer can jam, since a step's products need their whole size in it, which can give a false lack of growth. Growth can be very sensitive to those sizes: making one residue 7% smaller cut one cycle's a hundredfold, and giving fragments that differ only in H their own sizes, in place of one, moved some onsets by over 200 K, in several functionals alike. Growth counts as the film's where it's near its composition, the precursor doesn't go on depositing with its residues, and no one foreign solid stays favoured, with over one atom a nm² of its foreign elements on the face, through all the doses (in unlimited growth, the precursor's) of the last cycle, or of most of the last ones where they swing. One usually is after some dose, so a real film may be impure. Growth doesn't count as self-limited where a longer dose of the precursor, or of a co-reactant with Al or Zn, was found to raise the deposit steeply, to several layers. All four functionals put every checked deposition from a halide, a carbonyl or RuO4 too far uphill, by about half of its enthalpy's mean size, so a lack of growth, or etching, may be false even where they agree. This model missed our pass mark against published processes (70% of each outcome right, and temperatures within 50 K, better than guessing their median and 75% in order). So did an earlier version, whose cases guided its changes. It ran at its own doses, on flat faces, and is fitted to no case, but wasn't built blind to any. Growth counted, self-limited or not, at any temperature that the paper tried, unless one foreign solid stayed favoured. The figures are rev-vdW-DF2's. Its new cases are too few for a pass. Of 6 processes that grew the metal, it grew it in 3, but all of those are just old cases with one more dose. In 6 that grew an oxide or a nitride, it grew no metal, but nothing else either. For 7 precursors, its temperatures of decomposition were a mean 219 K from the published ones (42% of the absolute temperature; +162 K with its sign), or 120 K (23%; +40 K) if their carbon can become graphite, against 85 K for guessing their median. Many of the published ones are only upper bounds, and one is disputed. On the old cases, which are no test of the changes, it grew the metal in 19 of the 24 that did (RPBE in 4, and rev-vdW-DF2 in 2 if every adsorbate crowds every other), and wrongly in 3 of the 11 that didn't. It was off by 78 K (16%; +58 K) in 18 lowest reported temperatures of growth, against 47 K for guessing, and by 267 K (50%; +255 K) in 8 of decomposition, or 126 K (24%; +37 K) with graphite, against 86 K. Temperatures outside 50 to 650 °C count as those ends, and without graphite 9 of the 15 precursors didn't decompose below 650 °C. Most of the processes that grew the metal burn the ligands of Ru, Rh or Ir, and none confirms the model's growth from a chloride, or of a silicide or an aluminide. The model also missed our pass mark on published processes for Co, Cu, Ni, Pt, W and four nitrides, with no silicide or aluminide among them. They were listed beforehand, but the model was then changed after runs on closely related cycles, and a few weren't calculated. In rev-vdW-DF2 it grew the metal in 13 of 15 that did (7 if every adsorbate crowds every other, and 4 in RPBE), though two of those were only a Cu precursor's own decomposition. The count stayed at 13 until more of nitrogen's steps were added, which made it 14, but that came after these results had been seen, so the gain is no test. It grew the metal in just 2 of 12 more that had been set aside as poorer tests. It grew a conducting nitride in 2 of 10 that did, and only from 450 °C. Of 28 that gave an oxide, another nitride or nothing, it wrongly grew the conductor in 11 (4 with that crowding), and nothing in 14. With O₂ or O₃ as the only co-reactant, all 12 processes of Co, Cu, Ni and W really gave oxides, but it gave the metal in 7. It was off by a mean 122 K (23% of the absolute temperature; +89 K with its sign) in 11 lowest reported temperatures of growth, most of all on the nitrides, against 79 K for guessing their median. In 11 temperatures of decomposition, many only bounds and none on Cu or Ni, it was off by 264 K (51%; +264 K), or 135 K (26%; +84 K) with graphite, against 66 K. Those figures count as 650 °C the 2 that didn't grow below that, and the 7 that didn't decompose (1 with graphite)."], "members": [{"member": "Ni(CH2CHCH2)2", "note": "With shared crowding, 823 K. Any metal from the precursor by itself grows at this compound face's rates, though it would soon cover the face, so such growth may be false. The precursor's carbon has no sink in the model's main runs, so any that stays shuts the face, and limits the growth by assumption. A lack of deposition by the precursor alone, or a window's upper end, is therefore no sign that it's stable. In the other limit, if its carbon can also become graphite with no barrier, which may be too easy, the precursor alone first goes on depositing at 575 °C in rev-vdW-DF2. Only bare C atoms and chains become graphite, so any other fragments can jam the face, and delay that by over 100 K.", "rev-vdW-DF2": 848.0, "r²SCAN+rVV10": 923.0, "optB88-vdW": 848.0, "RPBE": 873.0}, {"member": "Ni(CH2CHCH2)Cp", "note": "With shared crowding, 773 K. Any metal from the precursor by itself grows at this compound face's rates, though it would soon cover the face, so such growth may be false. As the precursor lands, a ligand already lets go of much of its hold on the metal, so its binding includes that, and its first barriers aren't those of the whole molecule. Whether a search finds such a form is partly chance, and can make similar precursors' binding differ by over 2 eV. The precursor's carbon has no sink in the model's main runs, so any that stays shuts the face, and limits the growth by assumption. A lack of deposition by the precursor alone, or a window's upper end, is therefore no sign that it's stable. In the other limit, if its carbon can also become graphite with no barrier, which may be too easy, the precursor alone first goes on depositing at 450 °C in rev-vdW-DF2. Only bare C atoms and chains become graphite, so any other fragments can jam the face, and delay that by over 100 K.", "rev-vdW-DF2": 723.0, "r²SCAN+rVV10": 723.0, "optB88-vdW": 698.0, "RPBE": 698.0}, {"member": "Ni(CO)4", "note": "Any metal from the precursor by itself grows at this compound face's rates, though it would soon cover the face, so such growth may be false. The precursor's carbon has no sink in the model's main runs, so any that stays shuts the face, and limits the growth by assumption. A lack of deposition by the precursor alone, or a window's upper end, is therefore no sign that it's stable. In the other limit, if its carbon can also become graphite with no barrier, which may be too easy, the precursor alone first goes on depositing at 125 °C in rev-vdW-DF2. Only bare C atoms and chains become graphite, so any other fragments can jam the face, and delay that by over 100 K. Near or below the simulated amounts of O*, DFT's layers rebuild the face or react, so their saturation is unsure, and a real face may go on reacting.", "rev-vdW-DF2": 398.0, "r²SCAN+rVV10": 448.0, "RPBE": 598.0}, {"member": "Ni(EtCp)2", "note": "No temperature can be given in RPBE. With shared crowding, none. The precursor's carbon has no sink in the model's main runs, so any that stays shuts the face, and limits the growth by assumption. A lack of deposition by the precursor alone, or a window's upper end, is therefore no sign that it's stable. In the other limit, if its carbon can also become graphite with no barrier, which may be too easy, the precursor alone first goes on depositing at 400 °C in rev-vdW-DF2. Only bare C atoms and chains become graphite, so any other fragments can jam the face, and delay that by over 100 K.", "rev-vdW-DF2": 673.0, "r²SCAN+rVV10": 723.0, "optB88-vdW": 673.0}, {"member": "Ni(Me-amd)2", "note": "Perhaps lower in rev-vdW-DF2. With shared crowding, 448 K. Any metal from the precursor by itself grows at this compound face's rates, though it would soon cover the face, so such growth may be false. As the precursor lands, a ligand already lets go of much of its hold on the metal, so its binding includes that, and its first barriers aren't those of the whole molecule. Whether a search finds such a form is partly chance, and can make similar precursors' binding differ by over 2 eV. The precursor's carbon has no sink in the model's main runs, so any that stays shuts the face, and limits the growth by assumption. A lack of deposition by the precursor alone, or a window's upper end, is therefore no sign that it's stable. In the other limit, if its carbon can also become graphite with no barrier, which may be too easy, the precursor alone first goes on depositing at 50 °C in rev-vdW-DF2. Only bare C atoms and chains become graphite, so any other fragments can jam the face, and delay that by over 100 K.", "optB88-vdW": 348.0, "RPBE": 348.0}, {"member": "Ni(acac)2", "note": "No temperature can be given in rev-vdW-DF2, r²SCAN+rVV10, optB88-vdW and RPBE. In r²SCAN+rVV10 it may lie at a temperature above 673 K whose equations couldn't be integrated. As the precursor lands, a ligand already lets go of much of its hold on the metal, so its binding includes that, and its first barriers aren't those of the whole molecule. Whether a search finds such a form is partly chance, and can make similar precursors' binding differ by over 2 eV. The precursor's carbon has no sink in the model's main runs, so any that stays shuts the face, and limits the growth by assumption. A lack of deposition by the precursor alone, or a window's upper end, is therefore no sign that it's stable. In the other limit, if its carbon can also become graphite with no barrier, which may be too easy, the precursor alone still stops up to 650 °C in rev-vdW-DF2. Other residues, or fragments that don't reach bare C, can still shut the face, so that is no sign of stability either. Near or below the simulated amounts of O*, DFT's layers rebuild the face or react, so their saturation is unsure, and a real face may go on reacting."}, {"member": "Ni(dmap)2", "note": "Perhaps lower in rev-vdW-DF2, r²SCAN+rVV10 and optB88-vdW. Any metal from the precursor by itself grows at this compound face's rates, though it would soon cover the face, so such growth may be false. As the precursor lands, a ligand already lets go of much of its hold on the metal, so its binding includes that, and its first barriers aren't those of the whole molecule. Whether a search finds such a form is partly chance, and can make similar precursors' binding differ by over 2 eV. The precursor's carbon has no sink in the model's main runs, so any that stays shuts the face, and limits the growth by assumption. A lack of deposition by the precursor alone, or a window's upper end, is therefore no sign that it's stable. In the other limit, if its carbon can also become graphite with no barrier, which may be too easy, the precursor alone first goes on depositing at 50 °C in rev-vdW-DF2. Only bare C atoms and chains become graphite, so any other fragments can jam the face, and delay that by over 100 K. Near or below the simulated amounts of O*, DFT's layers rebuild the face or react, so their saturation is unsure, and a real face may go on reacting.", "RPBE": 398.0}, {"member": "Ni(iPr-amd)2", "note": "No temperature can be given in rev-vdW-DF2, r²SCAN+rVV10, optB88-vdW and RPBE. The precursor's carbon has no sink in the model's main runs, so any that stays shuts the face, and limits the growth by assumption. A lack of deposition by the precursor alone, or a window's upper end, is therefore no sign that it's stable. In the other limit, if its carbon can also become graphite with no barrier, which may be too easy, the precursor alone still stops up to 650 °C in rev-vdW-DF2. Other residues, or fragments that don't reach bare C, can still shut the face, so that is no sign of stability either."}, {"member": "Ni(iPr-dad)2", "note": "No temperature can be given in rev-vdW-DF2, r²SCAN+rVV10, optB88-vdW and RPBE. The precursor's carbon has no sink in the model's main runs, so any that stays shuts the face, and limits the growth by assumption. A lack of deposition by the precursor alone, or a window's upper end, is therefore no sign that it's stable. In the other limit, if its carbon can also become graphite with no barrier, which may be too easy, the precursor alone still stops up to 650 °C in rev-vdW-DF2. Other residues, or fragments that don't reach bare C, can still shut the face, so that is no sign of stability either."}, {"member": "Ni(tmeda)Cl2", "note": "With shared crowding, 648 K. Any metal from the precursor by itself grows at this compound face's rates, though it would soon cover the face, so such growth may be false. As the precursor lands, a ligand already lets go of much of its hold on the metal, so its binding includes that, and its first barriers aren't those of the whole molecule. Whether a search finds such a form is partly chance, and can make similar precursors' binding differ by over 2 eV. The precursor's carbon has no sink in the model's main runs, so any that stays shuts the face, and limits the growth by assumption. A lack of deposition by the precursor alone, or a window's upper end, is therefore no sign that it's stable. In the other limit, if its carbon can also become graphite with no barrier, which may be too easy, the precursor alone first goes on depositing at 350 °C in rev-vdW-DF2. Only bare C atoms and chains become graphite, so any other fragments can jam the face, and delay that by over 100 K. Each functional takes free Ni(tmeda)Cl2 at its own lowest spin, with 0 unpaired electrons in rev-vdW-DF2, but 2 in r²SCAN+rVV10 and 2 in RPBE. On the face they all began from rev-vdW-DF2's spin, so one that favours another may bind it too weakly, by up to several tenths of an eV. Near or below the simulated amounts of C*, DFT's layers rebuild the face or react, so their saturation is unsure, and a real face may go on reacting.", "rev-vdW-DF2": 623.0, "r²SCAN+rVV10": 648.0, "optB88-vdW": 623.0, "RPBE": 848.0}, {"member": "NiCp(NO)", "note": "No temperature can be given in rev-vdW-DF2, r²SCAN+rVV10, optB88-vdW and RPBE. Any metal from the precursor by itself grows at this compound face's rates, though it would soon cover the face, so such growth may be false. As the precursor lands, a ligand already lets go of much of its hold on the metal, so its binding includes that, and its first barriers aren't those of the whole molecule. Whether a search finds such a form is partly chance, and can make similar precursors' binding differ by over 2 eV. The precursor's carbon has no sink in the model's main runs, so any that stays shuts the face, and limits the growth by assumption. A lack of deposition by the precursor alone, or a window's upper end, is therefore no sign that it's stable. In the other limit, if its carbon can also become graphite with no barrier, which may be too easy, the precursor alone still stops up to 650 °C in rev-vdW-DF2. Other residues, or fragments that don't reach bare C, can still shut the face, so that is no sign of stability either. Near or below the simulated amounts of O*, DFT's layers rebuild the face or react, so their saturation is unsure, and a real face may go on reacting."}]}, {"quantity": "the width of the film's window of self-limited growth up to 400 °C, in K (25 for each temperature in it)", "methods_and_checks": ["Our own mean-field simulations of thermal ALD on one face of the film, every 25 °C from 50 to 650 °C, with rate constants from plane-wave DFT: rev-vdW-DF2's structures and vibrations, and each functional's single points. Doses are 10 Pa of the precursor for 2 s and 100 Pa of each co-reactant for 10 s. optB88-vdW is close kin to rev-vdW-DF2, and RPBE has no dispersion, which can give a molecule a false barrier to landing. The model has only the film's own surface and buries free carbon only where a quantity says so, so it can miss the decomposition that ends a real window. It assumes that by-products never return, so that an uphill cycle can run, that a dose of Si or B limits itself, and that just one layer of a compound film can react in a cycle, and mixes freely. It also assumes that H and a co-reactant's own species don't crowd the precursor's, though in DFT's layers they do. Many windows rest on that, so a note gives rev-vdW-DF2's value with shared crowding where it differs. Each cycle has its own list of steps, whose choice can change a carbon-bearing precursor's growth hundreds of times, and decide whether there is any. A full layer can jam, since a step's products need their whole size in it, which can give a false lack of growth. Growth can be very sensitive to those sizes: making one residue 7% smaller cut one cycle's a hundredfold, and giving fragments that differ only in H their own sizes, in place of one, moved some onsets by over 200 K, in several functionals alike. Growth counts as the film's where it's near its composition, the precursor doesn't go on depositing with its residues, and no one foreign solid stays favoured, with over one atom a nm² of its foreign elements on the face, through all the doses (in unlimited growth, the precursor's) of the last cycle, or of most of the last ones where they swing. One usually is after some dose, so a real film may be impure. Growth doesn't count as self-limited where a longer dose of the precursor, or of a co-reactant with Al or Zn, was found to raise the deposit steeply, to several layers. All four functionals put every checked deposition from a halide, a carbonyl or RuO4 too far uphill, by about half of its enthalpy's mean size, so a lack of growth, or etching, may be false even where they agree. This model missed our pass mark against published processes (70% of each outcome right, and temperatures within 50 K, better than guessing their median and 75% in order). So did an earlier version, whose cases guided its changes. It ran at its own doses, on flat faces, and is fitted to no case, but wasn't built blind to any. Growth counted, self-limited or not, at any temperature that the paper tried, unless one foreign solid stayed favoured. The figures are rev-vdW-DF2's. Its new cases are too few for a pass. Of 6 processes that grew the metal, it grew it in 3, but all of those are just old cases with one more dose. In 6 that grew an oxide or a nitride, it grew no metal, but nothing else either. For 7 precursors, its temperatures of decomposition were a mean 219 K from the published ones (42% of the absolute temperature; +162 K with its sign), or 120 K (23%; +40 K) if their carbon can become graphite, against 85 K for guessing their median. Many of the published ones are only upper bounds, and one is disputed. On the old cases, which are no test of the changes, it grew the metal in 19 of the 24 that did (RPBE in 4, and rev-vdW-DF2 in 2 if every adsorbate crowds every other), and wrongly in 3 of the 11 that didn't. It was off by 78 K (16%; +58 K) in 18 lowest reported temperatures of growth, against 47 K for guessing, and by 267 K (50%; +255 K) in 8 of decomposition, or 126 K (24%; +37 K) with graphite, against 86 K. Temperatures outside 50 to 650 °C count as those ends, and without graphite 9 of the 15 precursors didn't decompose below 650 °C. Most of the processes that grew the metal burn the ligands of Ru, Rh or Ir, and none confirms the model's growth from a chloride, or of a silicide or an aluminide. The model also missed our pass mark on published processes for Co, Cu, Ni, Pt, W and four nitrides, with no silicide or aluminide among them. They were listed beforehand, but the model was then changed after runs on closely related cycles, and a few weren't calculated. In rev-vdW-DF2 it grew the metal in 13 of 15 that did (7 if every adsorbate crowds every other, and 4 in RPBE), though two of those were only a Cu precursor's own decomposition. The count stayed at 13 until more of nitrogen's steps were added, which made it 14, but that came after these results had been seen, so the gain is no test. It grew the metal in just 2 of 12 more that had been set aside as poorer tests. It grew a conducting nitride in 2 of 10 that did, and only from 450 °C. Of 28 that gave an oxide, another nitride or nothing, it wrongly grew the conductor in 11 (4 with that crowding), and nothing in 14. With O₂ or O₃ as the only co-reactant, all 12 processes of Co, Cu, Ni and W really gave oxides, but it gave the metal in 7. It was off by a mean 122 K (23% of the absolute temperature; +89 K with its sign) in 11 lowest reported temperatures of growth, most of all on the nitrides, against 79 K for guessing their median. In 11 temperatures of decomposition, many only bounds and none on Cu or Ni, it was off by 264 K (51%; +264 K), or 135 K (26%; +84 K) with graphite, against 66 K. Those figures count as 650 °C the 2 that didn't grow below that, and the 7 that didn't decompose (1 with graphite)."], "members": [{"member": "Ni(CH2CHCH2)2", "note": "Any metal from the precursor by itself grows at this compound face's rates, though it would soon cover the face, so such growth may be false. The precursor's carbon has no sink in the model's main runs, so any that stays shuts the face, and limits the growth by assumption. A lack of deposition by the precursor alone, or a window's upper end, is therefore no sign that it's stable. In the other limit, if its carbon can also become graphite with no barrier, which may be too easy, the precursor alone first goes on depositing at 575 °C in rev-vdW-DF2. Only bare C atoms and chains become graphite, so any other fragments can jam the face, and delay that by over 100 K.", "rev-vdW-DF2": 0.0, "r²SCAN+rVV10": 0.0, "optB88-vdW": 0.0, "RPBE": 0.0}, {"member": "Ni(CH2CHCH2)Cp", "note": "Any metal from the precursor by itself grows at this compound face's rates, though it would soon cover the face, so such growth may be false. As the precursor lands, a ligand already lets go of much of its hold on the metal, so its binding includes that, and its first barriers aren't those of the whole molecule. Whether a search finds such a form is partly chance, and can make similar precursors' binding differ by over 2 eV. The precursor's carbon has no sink in the model's main runs, so any that stays shuts the face, and limits the growth by assumption. A lack of deposition by the precursor alone, or a window's upper end, is therefore no sign that it's stable. In the other limit, if its carbon can also become graphite with no barrier, which may be too easy, the precursor alone first goes on depositing at 450 °C in rev-vdW-DF2. Only bare C atoms and chains become graphite, so any other fragments can jam the face, and delay that by over 100 K. At 200 and 400 °C in rev-vdW-DF2; 125 °C in r²SCAN+rVV10; 350 °C in optB88-vdW the cycles don't settle, but swing, and their mean is given. Such swings need the model's uniform layer, and may not be real. In rev-vdW-DF2 at 350 and 400 °C a dose converts or removes nearly all of the main solid in the one layer within reach, so with a deeper reach it might go on.", "rev-vdW-DF2": 0.0, "r²SCAN+rVV10": 0.0, "optB88-vdW": 0.0, "RPBE": 0.0}, {"member": "Ni(CO)4", "note": "Any metal from the precursor by itself grows at this compound face's rates, though it would soon cover the face, so such growth may be false. The precursor's carbon has no sink in the model's main runs, so any that stays shuts the face, and limits the growth by assumption. A lack of deposition by the precursor alone, or a window's upper end, is therefore no sign that it's stable. In the other limit, if its carbon can also become graphite with no barrier, which may be too easy, the precursor alone first goes on depositing at 125 °C in rev-vdW-DF2. Only bare C atoms and chains become graphite, so any other fragments can jam the face, and delay that by over 100 K. In rev-vdW-DF2 at 250 to 400 °C a dose converts or removes nearly all of the main solid in the one layer within reach, so with a deeper reach it might go on. Near or below the simulated amounts of O*, DFT's layers rebuild the face or react, so their saturation is unsure, and a real face may go on reacting.", "rev-vdW-DF2": 0.0, "r²SCAN+rVV10": 0.0, "optB88-vdW": 0.0, "RPBE": 0.0}, {"member": "Ni(EtCp)2", "note": "The precursor's carbon has no sink in the model's main runs, so any that stays shuts the face, and limits the growth by assumption. A lack of deposition by the precursor alone, or a window's upper end, is therefore no sign that it's stable. In the other limit, if its carbon can also become graphite with no barrier, which may be too easy, the precursor alone first goes on depositing at 400 °C in rev-vdW-DF2. Only bare C atoms and chains become graphite, so any other fragments can jam the face, and delay that by over 100 K.", "rev-vdW-DF2": 0.0, "r²SCAN+rVV10": 0.0, "optB88-vdW": 0.0, "RPBE": 0.0}, {"member": "Ni(Me-amd)2", "note": "Any metal from the precursor by itself grows at this compound face's rates, though it would soon cover the face, so such growth may be false. As the precursor lands, a ligand already lets go of much of its hold on the metal, so its binding includes that, and its first barriers aren't those of the whole molecule. Whether a search finds such a form is partly chance, and can make similar precursors' binding differ by over 2 eV. The precursor's carbon has no sink in the model's main runs, so any that stays shuts the face, and limits the growth by assumption. A lack of deposition by the precursor alone, or a window's upper end, is therefore no sign that it's stable. In the other limit, if its carbon can also become graphite with no barrier, which may be too easy, the precursor alone first goes on depositing at 50 °C in rev-vdW-DF2. Only bare C atoms and chains become graphite, so any other fragments can jam the face, and delay that by over 100 K. At 250 °C in rev-vdW-DF2 the cycles don't settle, but swing, and their mean is given. Such swings need the model's uniform layer, and may not be real. In rev-vdW-DF2 at 250 °C a dose converts or removes nearly all of the main solid in the one layer within reach, so with a deeper reach it might go on.", "rev-vdW-DF2": 0.0, "r²SCAN+rVV10": 0.0, "optB88-vdW": 0.0, "RPBE": 0.0}, {"member": "Ni(acac)2", "note": "As the precursor lands, a ligand already lets go of much of its hold on the metal, so its binding includes that, and its first barriers aren't those of the whole molecule. Whether a search finds such a form is partly chance, and can make similar precursors' binding differ by over 2 eV. The precursor's carbon has no sink in the model's main runs, so any that stays shuts the face, and limits the growth by assumption. A lack of deposition by the precursor alone, or a window's upper end, is therefore no sign that it's stable. In the other limit, if its carbon can also become graphite with no barrier, which may be too easy, the precursor alone still stops up to 650 °C in rev-vdW-DF2. Other residues, or fragments that don't reach bare C, can still shut the face, so that is no sign of stability either. Near or below the simulated amounts of O*, DFT's layers rebuild the face or react, so their saturation is unsure, and a real face may go on reacting.", "rev-vdW-DF2": 0.0, "r²SCAN+rVV10": 0.0, "optB88-vdW": 0.0, "RPBE": 0.0}, {"member": "Ni(dmap)2", "note": "Any metal from the precursor by itself grows at this compound face's rates, though it would soon cover the face, so such growth may be false. As the precursor lands, a ligand already lets go of much of its hold on the metal, so its binding includes that, and its first barriers aren't those of the whole molecule. Whether a search finds such a form is partly chance, and can make similar precursors' binding differ by over 2 eV. The precursor's carbon has no sink in the model's main runs, so any that stays shuts the face, and limits the growth by assumption. A lack of deposition by the precursor alone, or a window's upper end, is therefore no sign that it's stable. In the other limit, if its carbon can also become graphite with no barrier, which may be too easy, the precursor alone first goes on depositing at 50 °C in rev-vdW-DF2. Only bare C atoms and chains become graphite, so any other fragments can jam the face, and delay that by over 100 K. Near or below the simulated amounts of O*, DFT's layers rebuild the face or react, so their saturation is unsure, and a real face may go on reacting.", "rev-vdW-DF2": 0.0, "r²SCAN+rVV10": 0.0, "optB88-vdW": 0.0, "RPBE": 0.0}, {"member": "Ni(iPr-amd)2", "note": "The precursor's carbon has no sink in the model's main runs, so any that stays shuts the face, and limits the growth by assumption. A lack of deposition by the precursor alone, or a window's upper end, is therefore no sign that it's stable. In the other limit, if its carbon can also become graphite with no barrier, which may be too easy, the precursor alone still stops up to 650 °C in rev-vdW-DF2. Other residues, or fragments that don't reach bare C, can still shut the face, so that is no sign of stability either.", "rev-vdW-DF2": 0.0, "r²SCAN+rVV10": 0.0, "optB88-vdW": 0.0, "RPBE": 0.0}, {"member": "Ni(iPr-dad)2", "note": "The precursor's carbon has no sink in the model's main runs, so any that stays shuts the face, and limits the growth by assumption. A lack of deposition by the precursor alone, or a window's upper end, is therefore no sign that it's stable. In the other limit, if its carbon can also become graphite with no barrier, which may be too easy, the precursor alone still stops up to 650 °C in rev-vdW-DF2. Other residues, or fragments that don't reach bare C, can still shut the face, so that is no sign of stability either.", "rev-vdW-DF2": 0.0, "r²SCAN+rVV10": 0.0, "optB88-vdW": 0.0, "RPBE": 0.0}, {"member": "Ni(tmeda)Cl2", "note": "Any metal from the precursor by itself grows at this compound face's rates, though it would soon cover the face, so such growth may be false. As the precursor lands, a ligand already lets go of much of its hold on the metal, so its binding includes that, and its first barriers aren't those of the whole molecule. Whether a search finds such a form is partly chance, and can make similar precursors' binding differ by over 2 eV. The precursor's carbon has no sink in the model's main runs, so any that stays shuts the face, and limits the growth by assumption. A lack of deposition by the precursor alone, or a window's upper end, is therefore no sign that it's stable. In the other limit, if its carbon can also become graphite with no barrier, which may be too easy, the precursor alone first goes on depositing at 350 °C in rev-vdW-DF2. Only bare C atoms and chains become graphite, so any other fragments can jam the face, and delay that by over 100 K. Each functional takes free Ni(tmeda)Cl2 at its own lowest spin, with 0 unpaired electrons in rev-vdW-DF2, but 2 in r²SCAN+rVV10 and 2 in RPBE. On the face they all began from rev-vdW-DF2's spin, so one that favours another may bind it too weakly, by up to several tenths of an eV. Growth counts as self-limited at 200 °C in RPBE, but may not be saturated, since at up to 100 K less the deposit rises steeply with a longer dose. In rev-vdW-DF2 at 300 to 400 °C a dose converts or removes nearly all of the main solid in the one layer within reach, so with a deeper reach it might go on. Near or below the simulated amounts of C*, DFT's layers rebuild the face or react, so their saturation is unsure, and a real face may go on reacting.", "rev-vdW-DF2": 0.0, "r²SCAN+rVV10": 0.0, "optB88-vdW": 0.0}, {"member": "NiCl2", "note": "Its outcome depends on steps whose tops weren't found. For this halide the functionals may err downhill. rev-vdW-DF2's enthalpy of NiCl2(g) → Ni(s) + Cl2(g) at 25 °C is 0.29 eV, 63% under CCSD(T)'s 0.78 (which uses the metal's measured sublimation), and optB88-vdW's is near it. So their growth, above all by the precursor alone, may be false or begin too cold. Any metal from the precursor by itself grows at this compound face's rates, though it would soon cover the face, so such growth may be false. In rev-vdW-DF2 NiCl2's dose is over 10,000 times its vapour pressure at 50 to 275 °C, so it would probably just condense there. The model doesn't let it, so any growth there may be false. At 100 °C in optB88-vdW; 150 °C in RPBE the cycles don't settle, but swing, and their mean is given. Such swings need the model's uniform layer, and may not be real. In rev-vdW-DF2 at 125 to 400 °C a dose converts or removes nearly all of the main solid in the one layer within reach, so with a deeper reach it might go on.", "rev-vdW-DF2": 0.0}, {"member": "NiCp(NO)", "note": "Any metal from the precursor by itself grows at this compound face's rates, though it would soon cover the face, so such growth may be false. As the precursor lands, a ligand already lets go of much of its hold on the metal, so its binding includes that, and its first barriers aren't those of the whole molecule. Whether a search finds such a form is partly chance, and can make similar precursors' binding differ by over 2 eV. The precursor's carbon has no sink in the model's main runs, so any that stays shuts the face, and limits the growth by assumption. A lack of deposition by the precursor alone, or a window's upper end, is therefore no sign that it's stable. In the other limit, if its carbon can also become graphite with no barrier, which may be too easy, the precursor alone still stops up to 650 °C in rev-vdW-DF2. Other residues, or fragments that don't reach bare C, can still shut the face, so that is no sign of stability either. Near or below the simulated amounts of O*, DFT's layers rebuild the face or react, so their saturation is unsure, and a real face may go on reacting.", "rev-vdW-DF2": 0.0, "r²SCAN+rVV10": 0.0, "optB88-vdW": 0.0, "RPBE": 0.0}]}]}